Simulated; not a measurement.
{"series": "Ordered monolayers: R = butyl; bare rutile GeO₂(110); 3.74 molecules per nm²", "what_changes": "the head", "about": "These values are gathered from the members' own records, and the series may have further members that aren't given here. A pair of members is compared in the methods that have both. The methods disagree on it if two put it in opposite orders, each by more than any stated margin, and it's otherwise too close to tell if one is within that margin. Signs are counted likewise. A percentage is null where the mean size is within the margin. Agreement between methods doesn't show that they're right.", "quantities": [{"quantity": "the energy of the equation, per molecule, in eV", "methods_and_checks": ["Plane-wave PAW DFT in VASP 6.6.1, at 0 K with no vibrations. rev-vdW-DF2 relaxed the structures, and r²SCAN+rVV10, optB88-vdW and BEEF-vdW are single points on those. These calculations missed our marks against measured monolayers, as their changes of work function are off by 69 to 87%, mostly too negative, and their energies are unchecked. A second, harder search of 55 random layers found a packing over 0.1 eV lower for 3 of them, by up to 0.3 eV (16%). It moved their changes of work function, which depend strongly on the packing, by about 0.14 eV (12%) on average, and by up to 1.6 eV."], "members": [{"member": "R–COOH → RCOO* + H*", "rev-vdW-DF2": -2.18, "r²SCAN+rVV10": -2.48, "optB88-vdW": -2.41, "BEEF-vdW": -1.68}, {"member": "R–NH₂ → RNH₂*", "rev-vdW-DF2": -1.8, "r²SCAN+rVV10": -2.01, "optB88-vdW": -1.98, "BEEF-vdW": -1.31}, {"member": "R–OH → RO* + H*", "note": "Protons moved as it relaxed. In each cell the molecules have given 1 to the face, where by the equation they give 2. The values are of the relaxed structure.", "rev-vdW-DF2": -1.72, "r²SCAN+rVV10": -1.93, "optB88-vdW": -1.91, "BEEF-vdW": -1.27}, {"member": "R–PO(OH)₂ → RPO₃H* + H*", "note": "A proton has passed between the cell's heads, which hold 0 and 2 acidic H, so the equation gives only their average form.", "rev-vdW-DF2": -2.78, "r²SCAN+rVV10": -3.2, "optB88-vdW": -3.03, "BEEF-vdW": -2.06}, {"member": "R–SH → RS* + H*", "rev-vdW-DF2": -1.44, "r²SCAN+rVV10": -1.63, "optB88-vdW": -1.59}]}, {"quantity": "the change of work function, in eV", "methods_and_checks": ["Plane-wave PAW DFT in VASP 6.6.1, at 0 K with no vibrations. rev-vdW-DF2 relaxed the structures, and r²SCAN+rVV10, optB88-vdW and BEEF-vdW are single points on those. These calculations missed our marks against measured monolayers, as their changes of work function are off by 69 to 87%, mostly too negative, and their energies are unchecked. A second, harder search of 55 random layers found a packing over 0.1 eV lower for 3 of them, by up to 0.3 eV (16%). It moved their changes of work function, which depend strongly on the packing, by about 0.14 eV (12%) on average, and by up to 1.6 eV."], "members": [{"member": "R–COOH → RCOO* + H*", "rev-vdW-DF2": -2.41, "r²SCAN+rVV10": -2.48, "optB88-vdW": -2.41, "BEEF-vdW": -2.35}, {"member": "R–NH₂ → RNH₂*", "rev-vdW-DF2": -3.24, "r²SCAN+rVV10": -3.32, "optB88-vdW": -3.25, "BEEF-vdW": -3.24}, {"member": "R–OH → RO* + H*", "note": "Protons moved as it relaxed. In each cell the molecules have given 1 to the face, where by the equation they give 2. The values are of the relaxed structure.", "rev-vdW-DF2": -2.28, "r²SCAN+rVV10": -2.33, "optB88-vdW": -2.29, "BEEF-vdW": -2.25}, {"member": "R–PO(OH)₂ → RPO₃H* + H*", "note": "A proton has passed between the cell's heads, which hold 0 and 2 acidic H, so the equation gives only their average form.", "rev-vdW-DF2": -2.22, "r²SCAN+rVV10": -2.27, "optB88-vdW": -2.21, "BEEF-vdW": -2.16}, {"member": "R–SH → RS* + H*", "rev-vdW-DF2": -1.89, "r²SCAN+rVV10": -1.9, "optB88-vdW": -1.89, "BEEF-vdW": -1.82}], "agreement": {"margin": 0.3, "all methods": {"on_each_member's_sign": {"agree": 5, "disagree": 0}, "on_each_pair's_order": {"agree": 7, "disagree": 0, "too_close_to_tell": 3}}, "r²SCAN+rVV10 against rev-vdW-DF2": {"on_each_member's_sign": {"agree": 5, "disagree": 0}, "on_each_pair's_order": {"agree": 7, "disagree": 0, "too_close_to_tell": 3}, "mean_difference": -0.052, "mean_absolute_difference_as_percent_of_the_mean_size": 2.2, "mean_absolute_difference_in_changes_between_members_as_percent_of_their_mean_size": 5.5}, "optB88-vdW against rev-vdW-DF2": {"on_each_member's_sign": {"agree": 5, "disagree": 0}, "on_each_pair's_order": {"agree": 7, "disagree": 0, "too_close_to_tell": 3}, "mean_difference": -0.002, "mean_absolute_difference_as_percent_of_the_mean_size": 0.2, "mean_absolute_difference_in_changes_between_members_as_percent_of_their_mean_size": 1.7}, "BEEF-vdW against rev-vdW-DF2": {"on_each_member's_sign": {"agree": 5, "disagree": 0}, "on_each_pair's_order": {"agree": 7, "disagree": 0, "too_close_to_tell": 3}, "mean_difference": 0.044, "mean_absolute_difference_as_percent_of_the_mean_size": 1.8, "mean_absolute_difference_in_changes_between_members_as_percent_of_their_mean_size": 5.9}}}]}